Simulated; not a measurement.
{"formula": "La4Ni4Bi3Sb5", "space_group": "P-4m2", "property": "Bader charges", "method": {"name": "r²SCAN+rVV10, with Bader's analysis of the density", "program": "our DFT code", "known_error": "In our tests on over 100 crystals, our DFT code's and VASP's mean charges of an element differed by 0.01 e in the median, and by about 0.3 e at most, in perchlorates, where our DFT code's match a calculation with all the electrons."}, "notes": ["Sites are numbered by element in the order of the structure's list, and are given only where an element's atoms differ by 0.05 e or more.", "A Bader charge is not an oxidation state: in a salt it's usually smaller, and in an alloy it also counts how the atoms share the space.", "Our own script averages the atoms' charges, and gives any maximum of the density on a bond between two like atoms of a non-metal or metalloid to those atoms.", "Electrons between the atoms, as in an electride, count as an atom's unless the density has a maximum there.", "The values leave out spin–orbit coupling."], "structure": {"cell": {"a": 4.457, "c": 20.1}, "sites": [["La", "2g", 0, 0.5, 0.135], ["La", "2g", 0, 0.5, 0.632], ["Ni", "2e", 0, 0, 0.2508], ["Ni", "2f", 0.5, 0.5, 0.251], ["Bi", "1a", 0, 0, 0], ["Bi", "1b", 0.5, 0.5, 0], ["Bi", "1c", 0.5, 0.5, 0.5], ["Sb", "1d", 0, 0, 0.5], ["Sb", "2g", 0, 0.5, 0.3128], ["Sb", "2g", 0, 0.5, 0.8109]], "relaxed_in": "r²SCAN+rVV10", "starting_structure": "a guess, made by putting other elements into another crystal's structure, and relaxing or resizing it with learned potentials"}, "values": {"mean_charges_e": {"La": 1.5, "Ni": -0.34, "Bi": -0.47, "Sb": -0.64}, "charges_of_unlike_sites_e": {"Bi1": -0.51, "Bi2": -0.51, "Bi3": -0.39, "Sb1": -0.71, "Sb2": -0.62, "Sb3": -0.62}, "mean_basin_volumes_Å3": {"La": 22.9, "Ni": 14.7, "Bi": 33.9, "Sb": 29.5}}, "ground_state": {"method": "r²SCAN+rVV10", "program": "our DFT code", "energy_above_hull_meV_per_atom": 11, "magnetic_order": "none"}, "run_times": {"this_property": ["Our DFT code, r²SCAN+rVV10 single point with Bader charges (16 atoms, 256 k-points): 44 s on 16 vCPUs (AMD EPYC)."]}}